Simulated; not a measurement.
{"material": "P2₁/m MoTe₂(001) on Fm-3m CsH(110)", "family": "metals on semiconductors and insulators", "design": {"substrate": "CsH", "film": "MoTe2 P2_1/m", "fit": 1}, "method": "One abrupt interface between two stoichiometric slabs in vacuum, at 0 K, with the film strained to the substrate. Indices are on the axes of each space group's standard setting. Each crystal was relaxed beforehand in r²SCAN+rVV10 in VASP. The learned potential PET-MAD ranked its faces and endings, and with D3 chose the arrangement, and but for magnetic metals and some other magnets set the film's thinning and inner displacements and each slab's far face, which DFT holds as they are. r²SCAN+rVV10 in our DFT code (PAW, 480 eV, dipole correction) relaxed up to 6 Å on each side of the interface, and the same atoms of each slab alone, for up to three pairs of endings. The values are those of the pair with the highest work of separation less the cost of its two cuts, which is the potential's less what the bare slabs gain in DFT. Band edges are those of the unstrained bulk crystals in HSE06, plus any spin–orbit shift from r²SCAN in VASP, lined up by the atoms' potentials in each slab's middle, and followed to the interface along any field there.", "check_against_measurements": {"summary": "The barriers were compared with published measurements on 249 pairs, whatever face was measured and with a pair's two barriers related by its measured gap, and were 0.45 eV off for electrons and 0.53 for holes (root mean square), with the largest misses on wide gaps. Their differences between two substrates under one metal beat predicting none, though for electrons only narrowly without the gaps of over 5 eV, but those between two metals on one substrate didn't: they were 0.44 eV off against 0.38, though 70% of those measured at 0.2 eV or more had the right sign. The works were compared with those of 62 pairs, mostly from liquid drops on ceramics or glass and then raised by 28% (the median by which the solid metals' calculated surface energies exceed their liquids' measured surface tensions), and were 0.76 J/m² too high on average, most of all on nitrides, SiC and diamond, and their differences were worse than predicting none (1.04 against 0.54 J/m²). The dipole is unchecked. Where two metals' barriers were calculated to differ by 0.65 eV or more, the measured difference was typically a third of that, so a ranking of metals is the calculation's, and may not hold in real contacts. The 25 electron barriers that were calculated at 0.6 eV or less, with 1.5 eV or more for holes, were 0.5 eV too low on average. About a fifth of the library was added after this comparison: most of its magnets, ordered alloys and semimetals, every crystal of over 24 atoms, and those with Pr, Nd or a noble gas. Eleven electron barriers with those metals, seven of them Cr's, were then 0.77 eV off, or 0.43 without Cr on BN, which was 2.2 eV too low. Three more were stopped unfinished.", "properties": {"electron barrier": {"bar": "missed, with an error in a change of substrate of 0.63 eV, against a bar of 0.40 and 1.31 for predicting no change", "least_change_taken_as_resolved": "0.65 eV"}, "hole barrier": {"bar": "missed, with an error in a change of substrate of 0.80 eV, against a bar of 0.40 and 1.71 for predicting no change", "least_change_taken_as_resolved": "0.8 eV"}}, "failed": {"a barrier's change between two metals on one substrate": "an error of 0.44 eV, against a bar of 0.40 and 0.38 for predicting no change", "work of separation": "an error in a change of 1.04 J/m², against a bar of 0.45 and 0.54 for predicting no change"}}, "known_limit": "Against measurements of liquid metals on crystals with a gap, this method's works of separation did worse than predicting no change. They are those of ideal, clean faces, and can be many times the measured ones, above all on diamond, SiC and nitrides. Our DFT code often warns that a k-mesh, which is shifted off Γ, lacks the crystal's symmetry. For 107 bulk crystals with that warning, the HSE06 gaps were within 0.1 eV of VASP's. Its effect on the slabs is untested.", "warnings": ["Nothing tests how far the two crystals would react in time, or whether this interface could be grown. Other faces, endings or oxygen contents can give very different values."], "caution": "Some of these results are doubtful; see the notes after them.", "substrate": {"formula": "CsH", "space_group": "Fm-3m", "lattice_lengths_A": [6.315, 6.315, 6.315], "face": "(110)", "cells_in_the_ending": 1, "outer_planes_before_relaxing": "CsH, CsH at 2.2 Å", "on_the_relaxed_bare_face": "each element's outermost atom lies at a depth of 0.0 Å for Cs and 0.2 Å for H", "hse06_gap_eV": 3.22, "r2scan_rvv10_gap_without_spin_orbit_coupling_eV": 2.56, "spin_orbit_coupling_included": true, "bare_ionisation_energy_eV": 3.54, "bare_electron_affinity_eV": 0.32}, "film": {"formula": "MoTe2", "space_group": "P2_1/m", "lattice_lengths_A": [6.331, 3.497, 14.167], "face": "(001)", "cells_in_the_ending": 1, "outer_planes_before_relaxing": "Te, Te at 0.6 Å, Mo₂ at 2.1 Å", "on_the_relaxed_bare_face": "each element's outermost atom lies at a depth of 0.0 Å for Te and 1.9 Å for Mo", "note": "The lattice lengths are the unstrained crystal's, and the bare levels the strained film's.", "bare_work_function_eV": 4.78}, "fit": "5 cells of MoTe₂(001) on 4 of CsH(110), with [100] along [001], in 112.8 Å² and 132 atoms; the film is strained by +2.1% and −0.2% in the plane and −1.4% along its normal", "values": {"electron_barrier_eV": 2.76, "hole_barrier_eV": 0.46, "work_of_separation_J_per_m2": 0.3, "shortest_distance_across_A": 3.46, "interface_dipole_eV": 1.7}, "standard_errors": {"electron_barrier_eV": 0.2, "hole_barrier_eV": 0.2, "interface_dipole_eV": 0.2, "shortest_distance_across_A": 0.01}, "definitions": {"electron_barrier_eV": "The substrate's conduction edge less the Fermi level.", "hole_barrier_eV": "The Fermi level less the substrate's valence edge.", "work_of_separation_J_per_m2": "The energy to part the interface into two relaxed slabs, with the film still strained.", "shortest_distance_across_A": "The shortest distance between an atom of the substrate and one of the film.", "interface_dipole_eV": "How far joining raises the film's levels against the substrate's, from where a common vacuum level puts them.", "standard_errors": "Rough allowances for tied endings, a field in a slab, charge in r²SCAN's bands or a semimetal's gap on the k-mesh. They aren't statistical, and leave out the method's own error."}, "search": ["the learned potential PET-MAD, with D3's dispersion, relaxed 32 placings of 2 pairs of endings, and has a work of separation of 0.46 J/m² for this one", "CsH ends, before relaxing and in one cell of its face, in CsH, CsH at 2.2 Å", "MoTe₂ ends, before relaxing and in one cell of its face, in Te, Te at 0.6 Å, Mo₂ at 2.1 Å"], "other_endings": ["in the same DFT with MoTe₂ ending in another arrangement of the same planes, which ranks 0.00 J/m² behind: electron barrier 2.79 eV, hole barrier 0.43 eV, dipole +1.68 eV and work of separation 0.30 J/m², with a bare work function of 4.78 eV for MoTe₂ and Te–H nearest across (its joined cell's furthest atom, of H, moved 0.53 Å; less sure, for charge in r²SCAN's own bands)", "another pair of endings ties with the first, in this ranking or in the potential's alone, so its values could have come first"], "bonding": "shortest distance across 3.46 Å (Te–H, the film's atom first); contacts within 1.17 times their covalent radii and 0.7 Å of both atoms' shortest: Te–Cs 8.9 per nm² at 3.84–4.16 Å", "structure": {"cell_A": [[0.0, 6.315, 0.0], [-17.861, 0.0, 0.0], [0.0, 0.0, 44.8]], "symbols": "Cs H Cs H Cs H Cs H Cs H Cs H Cs H Cs H Cs H Cs H Cs H Cs H Cs H Cs H Cs H Cs H Cs H Cs H Cs H Cs H Cs H Cs H Cs H Cs H Cs H Cs H Cs H Cs H Cs H Cs H Cs H Cs H Cs H Cs H Cs H Cs H Te Te Mo Mo Te Te Te Te Mo Mo Te Te Te Te Mo Mo Te Te Te Te Mo Mo Te Te Te Te Mo Mo Te Te Te Te Mo Mo Te Te Te Te Mo Mo Te Te Te Te Mo Mo Te Te Te Te Mo Mo Te Te Te Te Mo Mo Te Te", "substrate_atoms": 72, "positions_from_the_learned_potential_A": [[-13.4, 6.31, 6.5], [-13.4, 3.15, 6.69], [-11.16, 3.16, 8.73], [-11.17, 0.0, 8.6], [-13.4, 0.0, 10.97], [-13.4, 3.16, 10.97], [-11.16, 3.16, 13.2], [-11.16, 0.0, 13.2], [-13.4, 0.0, 15.43], [-13.4, 3.16, 15.43], [-11.16, 3.16, 17.67], [-11.16, 0.0, 17.67], [-13.4, 0.01, 20.03], [-13.41, 3.17, 19.72], [-11.21, 3.02, 22.11], [-11.18, 6.15, 22.19], [-13.37, 6.25, 24.45], [-13.42, 3.09, 23.95], [-8.93, 6.31, 6.5], [-8.93, 3.15, 6.69], [-6.69, 3.16, 8.73], [-6.7, 0.0, 8.6], [-8.93, 0.0, 10.97], [-8.93, 3.16, 10.97], [-6.7, 3.16, 13.2], [-6.7, 0.0, 13.2], [-8.93, 0.0, 15.43], [-8.93, 3.16, 15.43], [-6.7, 3.16, 17.67], [-6.7, 0.0, 17.67], [-8.93, 6.3, 20.06], [-8.93, 3.14, 19.72], [-6.66, 3.02, 22.1], [-6.68, 6.15, 22.2], [-8.93, 5.96, 24.46], [-8.94, 2.77, 23.83], [-4.47, 6.31, 6.5], [-4.47, 3.15, 6.69], [-2.22, 3.16, 8.73], [-2.24, 0.0, 8.6], [-4.47, 0.0, 10.97], [-4.47, 3.16, 10.97], [-2.23, 3.16, 13.2], [-2.23, 0.0, 13.2], [-4.47, 0.0, 15.43], [-4.47, 3.16, 15.43], [-2.23, 3.16, 17.67], [-2.23, 0.0, 17.67], [-4.44, 6.31, 20.06], [-4.43, 3.13, 19.74], [-2.19, 3.22, 22.27], [-2.22, 0.06, 22.23], [-4.51, 6.24, 24.49], [-4.47, 3.08, 23.98], [-0.0, 6.31, 6.5], [-0.0, 3.15, 6.69], [-15.62, 3.16, 8.73], [-15.63, 0.0, 8.6], [0.0, 0.0, 10.97], [0.0, 3.16, 10.97], [-15.63, 3.16, 13.2], [-15.63, 0.0, 13.2], [0.0, 0.0, 15.43], [0.0, 3.16, 15.43], [-15.63, 3.16, 17.67], [-15.63, 0.0, 17.67], [-0.01, 0.01, 20.02], [-0.02, 3.16, 19.75], [-15.65, 3.24, 22.14], [-15.62, 0.09, 22.18], [-17.81, 0.29, 24.41], [-17.82, 3.5, 24.06], [-1.76, 5.08, 38.3], [-17.83, 1.9, 37.72], [-17.83, 5.73, 36.36], [-1.76, 3.45, 36.16], [-1.76, 0.96, 34.84], [-17.83, 4.09, 34.23], [-17.83, 1.39, 31.51], [-1.74, 4.56, 30.9], [-1.66, 0.71, 29.52], [-0.04, 2.99, 29.33], [-17.83, 5.45, 27.97], [-1.77, 2.32, 27.34], [-5.33, 5.08, 38.3], [-3.54, 1.9, 37.72], [-3.54, 5.73, 36.36], [-5.33, 3.45, 36.16], [-5.33, 0.96, 34.84], [-3.54, 4.09, 34.23], [-3.54, 1.33, 31.41], [-5.35, 4.54, 30.81], [-5.42, 0.74, 29.53], [-3.45, 3.0, 29.33], [-3.52, 5.5, 28.07], [-5.33, 2.42, 27.45], [-8.9, 5.08, 38.3], [-7.11, 1.9, 37.72], [-7.11, 5.73, 36.36], [-8.9, 3.45, 36.16], [-8.91, 0.96, 34.84], [-7.11, 4.09, 34.23], [-7.14, 1.39, 31.48], [-8.92, 4.58, 30.88], [-8.89, 0.73, 29.5], [-7.22, 3.02, 29.33], [-7.13, 5.49, 27.96], [-8.92, 2.36, 27.35], [-12.47, 5.08, 38.3], [-10.69, 1.9, 37.72], [-10.68, 5.73, 36.36], [-12.47, 3.45, 36.16], [-12.48, 0.96, 34.84], [-10.69, 4.09, 34.23], [-10.67, 1.39, 31.45], [-12.46, 4.57, 30.86], [-12.44, 0.74, 29.51], [-10.66, 3.02, 29.31], [-10.69, 5.5, 27.96], [-12.46, 2.38, 27.38], [-16.04, 5.08, 38.3], [-14.26, 1.9, 37.72], [-14.26, 5.73, 36.36], [-16.05, 3.45, 36.16], [-16.05, 0.96, 34.84], [-14.26, 4.09, 34.23], [-14.27, 1.33, 31.44], [-16.07, 4.53, 30.84], [-16.13, 0.71, 29.54], [-14.21, 3.0, 29.34], [-14.27, 5.49, 28.05], [-16.04, 2.36, 27.43]], "relaxed_positions_A": [[-13.4, 6.31, 6.5], [-13.4, 3.15, 6.69], [-11.16, 3.16, 8.73], [-11.17, 0.0, 8.6], [-13.4, 0.0, 10.97], [-13.4, 3.16, 10.97], [-11.16, 3.16, 13.2], [-11.16, 0.0, 13.2], [-13.4, 0.0, 15.43], [-13.4, 3.16, 15.43], [-11.16, 3.16, 17.67], [-11.16, 0.0, 17.67], [-13.4, -0.0, 19.95], [-13.41, 3.15, 19.82], [-11.2, 3.02, 22.07], [-11.16, 6.17, 22.19], [-13.36, 6.26, 24.32], [-13.43, 3.11, 24.06], [-8.93, 6.31, 6.5], [-8.93, 3.15, 6.69], [-6.69, 3.16, 8.73], [-6.7, 0.0, 8.6], [-8.93, 0.0, 10.97], [-8.93, 3.16, 10.97], [-6.7, 3.16, 13.2], [-6.7, 0.0, 13.2], [-8.93, 0.0, 15.43], [-8.93, 3.16, 15.43], [-6.7, 3.16, 17.67], [-6.7, 0.0, 17.67], [-8.93, 6.29, 19.97], [-8.93, 3.13, 19.82], [-6.67, 3.03, 22.06], [-6.7, 6.17, 22.18], [-8.92, 6.01, 24.36], [-8.93, 2.86, 23.96], [-4.47, 6.31, 6.5], [-4.47, 3.15, 6.69], [-2.22, 3.16, 8.73], [-2.24, 0.0, 8.6], [-4.47, 0.0, 10.97], [-4.47, 3.16, 10.97], [-2.23, 3.16, 13.2], [-2.23, 0.0, 13.2], [-4.47, 0.0, 15.43], [-4.47, 3.16, 15.43], [-2.23, 3.16, 17.67], [-2.23, 0.0, 17.67], [-4.45, 6.3, 19.96], [-4.44, 3.14, 19.84], [-2.21, 3.21, 22.15], [-2.24, 0.05, 22.21], [-4.52, 6.25, 24.33], [-4.45, 3.1, 24.06], [-0.0, 6.31, 6.5], [-0.0, 3.15, 6.69], [-15.62, 3.16, 8.73], [-15.63, 0.0, 8.6], [0.0, 0.0, 10.97], [0.0, 3.16, 10.97], [-15.63, 3.16, 13.2], [-15.63, 0.0, 13.2], [0.0, 0.0, 15.43], [0.0, 3.16, 15.43], [-15.63, 3.16, 17.67], [-15.63, 0.0, 17.67], [-0.01, 0.0, 19.95], [-0.01, 3.16, 19.84], [-15.64, 3.22, 22.1], [-15.61, 0.06, 22.18], [-17.84, 0.21, 24.31], [-17.84, 3.37, 24.13], [-1.76, 5.27, 38.46], [-17.83, 2.09, 37.88], [-17.83, 5.92, 36.52], [-1.76, 3.64, 36.32], [-1.77, 1.16, 35.0], [-17.83, 4.28, 34.39], [-17.84, 1.35, 31.47], [-1.76, 4.54, 30.86], [-1.77, 0.73, 29.54], [0.02, 2.99, 29.32], [-17.84, 5.47, 28.01], [-1.77, 2.37, 27.38], [-5.33, 5.27, 38.46], [-3.55, 2.09, 37.88], [-3.54, 5.92, 36.52], [-5.33, 3.64, 36.32], [-5.34, 1.16, 35.0], [-3.54, 4.28, 34.39], [-3.55, 1.35, 31.47], [-5.34, 4.55, 30.86], [-5.33, 0.73, 29.53], [-3.55, 2.99, 29.32], [-3.53, 5.48, 27.99], [-5.33, 2.38, 27.38], [-8.9, 5.27, 38.46], [-7.12, 2.09, 37.88], [-7.12, 5.92, 36.52], [-8.91, 3.64, 36.32], [-8.91, 1.16, 35.0], [-7.12, 4.28, 34.39], [-7.12, 1.35, 31.46], [-8.91, 4.55, 30.85], [-8.9, 0.73, 29.52], [-7.11, 3.0, 29.32], [-7.11, 5.49, 27.96], [-8.91, 2.39, 27.39], [-12.48, 5.27, 38.46], [-10.69, 2.09, 37.88], [-10.69, 5.92, 36.52], [-12.48, 3.64, 36.32], [-12.48, 1.16, 35.0], [-10.69, 4.28, 34.39], [-10.69, 1.35, 31.46], [-12.48, 4.55, 30.86], [-12.49, 0.73, 29.53], [-10.7, 3.0, 29.32], [-10.71, 5.49, 27.97], [-12.48, 2.38, 27.38], [-16.05, 5.27, 38.46], [-14.26, 2.09, 37.88], [-14.26, 5.92, 36.52], [-16.05, 3.64, 36.32], [-16.05, 1.16, 35.0], [-14.26, 4.28, 34.39], [-14.26, 1.35, 31.47], [-16.05, 4.54, 30.86], [-16.05, 0.73, 29.54], [-14.27, 2.99, 29.32], [-14.28, 5.48, 27.99], [-16.05, 2.37, 27.38]], "largest_force_eV_per_A": 0.056}, "notes_on_the_results": {"warnings": ["The Fermi level has reached r²SCAN's own valence band, whose carriers hold it back, so the barriers are less sure. The edges are read just behind the relaxed atoms.", "MoTe₂ has few states at its Fermi level, which its faces, strain or doping can therefore move, and it's calculated without spin–orbit coupling."]}, "run_times": ["structure search with the learned potential PET-MAD and D3 (132 atoms): 213 s on 16 vCPUs (AMD EPYC).", "r²SCAN+rVV10 potentials and edges of a bulk crystal in our DFT code (2 atoms): 3 s on 16 vCPUs (AMD EPYC).", "HSE06 band edges of a bulk crystal in our DFT code (2 atoms): 4 s on 16 vCPUs (AMD EPYC).", "r²SCAN+rVV10 relaxation of a slab in our DFT code, 5 runs (60 to 132 atoms): 34 to 1,281 s each on 16 vCPUs (AMD EPYC, Intel Xeon).", "r²SCAN+rVV10 single point of a slab in our DFT code, 2 runs (132 atoms): 420 to 500 s each on 60 vCPUs (AMD EPYC, Intel Xeon).", "r²SCAN+rVV10 single point of a slab in our DFT code, 3 runs (60 to 72 atoms): 95 to 172 s each on 16 vCPUs (AMD EPYC)."]}